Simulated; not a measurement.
{"series": "Thermal ALD on θ-CuAl₂(101) from [Cu(Me-amd)]2", "what_changes": "the co-reactant", "about": "These values are gathered from the members' own records, and the series may have further members that aren't given here. A pair of members is compared in the methods that have both. The methods disagree on it if two put it in opposite orders, each by more than any stated margin, and it's otherwise too close to tell if one is within that margin. Signs are counted likewise. A percentage is null where the mean size is within the margin. Agreement between methods doesn't show that they're right.", "quantities": [{"quantity": "the lowest temperature at which the film grows, limited or not, in K", "methods_and_checks": ["Our own mean-field simulations of thermal ALD on one face of the film, every 25 °C from 50 to 650 °C, with rate constants from plane-wave DFT: rev-vdW-DF2's structures and vibrations, and each functional's single points. Doses are 10 Pa of the precursor for 2 s and 100 Pa of each co-reactant for 10 s. optB88-vdW is close kin to rev-vdW-DF2, and RPBE has no dispersion, which can give a molecule a false barrier to landing. The model has only the film's own surface and buries free carbon only where a quantity says so, so it can miss the decomposition that ends a real window. It assumes that by-products never return, so that an uphill cycle can run, that a dose of Si or B limits itself, and that just one layer of a compound film can react in a cycle, and mixes freely. It also assumes that H and a co-reactant's own species don't crowd the precursor's, though in DFT's layers they do. Many windows rest on that, so a note gives rev-vdW-DF2's value with shared crowding where it differs. Each cycle has its own list of steps, whose choice can change a carbon-bearing precursor's growth hundreds of times, and decide whether there is any. A full layer can jam, since a step's products need their whole size in it, which can give a false lack of growth. Growth can be very sensitive to those sizes: making one residue 7% smaller cut one cycle's a hundredfold, and giving fragments that differ only in H their own sizes, in place of one, moved some onsets by over 200 K, in several functionals alike. Growth counts as the film's where it's near its composition, the precursor doesn't go on depositing with its residues, and no one foreign solid stays favoured, with over one atom a nm² of its foreign elements on the face, through all the doses (in unlimited growth, the precursor's) of the last cycle, or of most of the last ones where they swing. One usually is after some dose, so a real film may be impure. Growth doesn't count as self-limited where a longer dose of the precursor, or of a co-reactant with Al or Zn, was found to raise the deposit steeply, to several layers. All four functionals put every checked deposition from a halide, a carbonyl or RuO4 too far uphill, by about half of its enthalpy's mean size, so a lack of growth, or etching, may be false even where they agree. This model missed our pass mark against published processes (70% of each outcome right, and temperatures within 50 K, better than guessing their median and 75% in order). So did an earlier version, whose cases guided its changes. It ran at its own doses, on flat faces, and is fitted to no case, but wasn't built blind to any. Growth counted, self-limited or not, at any temperature that the paper tried, unless one foreign solid stayed favoured. The figures are rev-vdW-DF2's. Its new cases are too few for a pass. Of 6 processes that grew the metal, it grew it in 3, but all of those are just old cases with one more dose. In 6 that grew an oxide or a nitride, it grew no metal, but nothing else either. For 7 precursors, its temperatures of decomposition were a mean 219 K from the published ones (42% of the absolute temperature; +162 K with its sign), or 120 K (23%; +40 K) if their carbon can become graphite, against 85 K for guessing their median. Many of the published ones are only upper bounds, and one is disputed. On the old cases, which are no test of the changes, it grew the metal in 19 of the 24 that did (RPBE in 4, and rev-vdW-DF2 in 2 if every adsorbate crowds every other), and wrongly in 3 of the 11 that didn't. It was off by 78 K (16%; +58 K) in 18 lowest reported temperatures of growth, against 47 K for guessing, and by 267 K (50%; +255 K) in 8 of decomposition, or 126 K (24%; +37 K) with graphite, against 86 K. Temperatures outside 50 to 650 °C count as those ends, and without graphite 9 of the 15 precursors didn't decompose below 650 °C. Most of the processes that grew the metal burn the ligands of Ru, Rh or Ir, and none confirms the model's growth from a chloride, or of a silicide or an aluminide. The model also missed our pass mark on published processes for Co, Cu, Ni, Pt, W and four nitrides, with no silicide or aluminide among them. They were listed beforehand, but the model was then changed after runs on closely related cycles, and a few weren't calculated. In rev-vdW-DF2 it grew the metal in 13 of 15 that did (7 if every adsorbate crowds every other, and 4 in RPBE), though two of those were only a Cu precursor's own decomposition. The count stayed at 13 until more of nitrogen's steps were added, which made it 14, but that came after these results had been seen, so the gain is no test. It grew the metal in just 2 of 12 more that had been set aside as poorer tests. It grew a conducting nitride in 2 of 10 that did, and only from 450 °C. Of 28 that gave an oxide, another nitride or nothing, it wrongly grew the conductor in 11 (4 with that crowding), and nothing in 14. With O₂ or O₃ as the only co-reactant, all 12 processes of Co, Cu, Ni and W really gave oxides, but it gave the metal in 7. It was off by a mean 122 K (23% of the absolute temperature; +89 K with its sign) in 11 lowest reported temperatures of growth, most of all on the nitrides, against 79 K for guessing their median. In 11 temperatures of decomposition, many only bounds and none on Cu or Ni, it was off by 264 K (51%; +264 K), or 135 K (26%; +84 K) with graphite, against 66 K. Those figures count as 650 °C the 2 that didn't grow below that, and the 7 that didn't decompose (1 with graphite)."], "members": [{"member": "Al(C2H5)3", "note": "None up to 923 K in rev-vdW-DF2, r²SCAN+rVV10, optB88-vdW and RPBE. The cycles already deposit from 648 K in rev-vdW-DF2 (solid AlN), and only the favouring of that solid keeps this from counting. How much of it would form wasn't calculated. Any metal from the precursor by itself grows at this compound face's rates, though it would soon cover the face, so such growth may be false. As the precursor lands, a ligand already lets go of much of its hold on the metal, so its binding includes that, and its first barriers aren't those of the whole molecule. Whether a search finds such a form is partly chance, and can make similar precursors' binding differ by over 2 eV. The precursor's carbon has no sink in the model's main runs, so any that stays shuts the face, and limits the growth by assumption. A lack of deposition by the precursor alone, or a window's upper end, is therefore no sign that it's stable. In the other limit, if its carbon can also become graphite with no barrier, which may be too easy, the precursor alone first goes on depositing at 400 °C in rev-vdW-DF2. Only bare C atoms and chains become graphite, so any other fragments can jam the face, and delay that by over 100 K. Growth counts as self-limited at 300 °C in RPBE, though it's unlimited at a lower temperature. Only thresholds tell the two apart, so it may still rise in step with the dose. At 100 °C in rev-vdW-DF2, where no growth is given, Cu starts to deposit within 200 more cycles, though perhaps not as the pure film. A functional was run so long at one temperature at most, so growth may start late at others too. At 375 °C in rev-vdW-DF2 the cycles don't settle, but swing, and their mean is given. Such swings need the model's uniform layer, and may not be real. In rev-vdW-DF2 at 375 to 400 °C a dose converts or removes nearly all of the main solid in the one layer within reach, so with a deeper reach it might go on. Near or below the simulated amounts of Cu*, Me-amd*, C* and N*, DFT's layers rebuild the face or react, so their saturation is unsure, and a real face may go on reacting."}, {"member": "Al(CH3)2Cl and then H2", "note": "None up to 923 K in rev-vdW-DF2, r²SCAN+rVV10, optB88-vdW and RPBE. The cycles already deposit from 573 K in r²SCAN+rVV10 (solid AlN), and only the favouring of that solid keeps this from counting. How much of it would form wasn't calculated. Any metal from the precursor by itself grows at this compound face's rates, though it would soon cover the face, so such growth may be false. As the precursor lands, a ligand already lets go of much of its hold on the metal, so its binding includes that, and its first barriers aren't those of the whole molecule. Whether a search finds such a form is partly chance, and can make similar precursors' binding differ by over 2 eV. The precursor's carbon has no sink in the model's main runs, so any that stays shuts the face, and limits the growth by assumption. A lack of deposition by the precursor alone, or a window's upper end, is therefore no sign that it's stable. In the other limit, if its carbon can also become graphite with no barrier, which may be too easy, the precursor alone first goes on depositing at 400 °C in rev-vdW-DF2. Only bare C atoms and chains become graphite, so any other fragments can jam the face, and delay that by over 100 K. Growth counts as self-limited at 275 to 325 °C in optB88-vdW; 300 to 350 °C in RPBE, though it's unlimited at a lower temperature. Only thresholds tell the two apart, so it may still rise in step with the dose. At 275 °C in rev-vdW-DF2; 275 to 350 °C in r²SCAN+rVV10; 275 to 300 °C in optB88-vdW; 150 °C in RPBE the cycles don't settle, but swing, and their mean is given. Such swings need the model's uniform layer, and may not be real. In rev-vdW-DF2 at 325 to 400 °C a dose converts or removes nearly all of the main solid in the one layer within reach, so with a deeper reach it might go on. Near or below the simulated amounts of Cu*, Me-amd*, C*, Cl* and N*, DFT's layers rebuild the face or react, so their saturation is unsure, and a real face may go on reacting."}, {"member": "Al(CH3)3", "note": "None up to 923 K in rev-vdW-DF2, r²SCAN+rVV10, optB88-vdW and RPBE. The cycles already deposit from 698 K in optB88-vdW (solid C), and only the favouring of that solid keeps this from counting. How much of it would form wasn't calculated. Any metal from the precursor by itself grows at this compound face's rates, though it would soon cover the face, so such growth may be false. As the precursor lands, a ligand already lets go of much of its hold on the metal, so its binding includes that, and its first barriers aren't those of the whole molecule. Whether a search finds such a form is partly chance, and can make similar precursors' binding differ by over 2 eV. The precursor's carbon has no sink in the model's main runs, so any that stays shuts the face, and limits the growth by assumption. A lack of deposition by the precursor alone, or a window's upper end, is therefore no sign that it's stable. In the other limit, if its carbon can also become graphite with no barrier, which may be too easy, the precursor alone first goes on depositing at 400 °C in rev-vdW-DF2. Only bare C atoms and chains become graphite, so any other fragments can jam the face, and delay that by over 100 K. Growth counts as self-limited at 300 °C in RPBE, though it's unlimited at a lower temperature. Only thresholds tell the two apart, so it may still rise in step with the dose. At 100 °C in rev-vdW-DF2, where no growth is given, Cu starts to deposit within 200 more cycles, though perhaps not as the pure film. A functional was run so long at one temperature at most, so growth may start late at others too. At 325 °C in rev-vdW-DF2; 250 °C in optB88-vdW the cycles don't settle, but swing, and their mean is given. Such swings need the model's uniform layer, and may not be real. In rev-vdW-DF2 at 300 to 350 and 400 °C a dose converts or removes nearly all of the main solid in the one layer within reach, so with a deeper reach it might go on. Near or below the simulated amounts of Cu*, Me-amd*, C* and N*, DFT's layers rebuild the face or react, so their saturation is unsure, and a real face may go on reacting."}, {"member": "Al(CH3)3 and then H2", "note": "None up to 923 K in rev-vdW-DF2, r²SCAN+rVV10, optB88-vdW and RPBE. The cycles already deposit from 698 K in rev-vdW-DF2 (solid C) and 598 K in r²SCAN+rVV10 (solid AlN), and only the favouring of that solid keeps this from counting. How much of it would form wasn't calculated. Any metal from the precursor by itself grows at this compound face's rates, though it would soon cover the face, so such growth may be false. As the precursor lands, a ligand already lets go of much of its hold on the metal, so its binding includes that, and its first barriers aren't those of the whole molecule. Whether a search finds such a form is partly chance, and can make similar precursors' binding differ by over 2 eV. The precursor's carbon has no sink in the model's main runs, so any that stays shuts the face, and limits the growth by assumption. A lack of deposition by the precursor alone, or a window's upper end, is therefore no sign that it's stable. In the other limit, if its carbon can also become graphite with no barrier, which may be too easy, the precursor alone first goes on depositing at 400 °C in rev-vdW-DF2. Only bare C atoms and chains become graphite, so any other fragments can jam the face, and delay that by over 100 K. Growth counts as self-limited at 250 to 275 and 325 °C in optB88-vdW; 300 to 350 °C in RPBE, though it's unlimited at a lower temperature. Only thresholds tell the two apart, so it may still rise in step with the dose. At 100 °C in RPBE, where no growth is given, Cu starts to deposit within 200 more cycles, though perhaps not as the pure film. A functional was run so long at one temperature at most, so growth may start late at others too. At 200 and 275 to 350 °C in r²SCAN+rVV10; 300 °C in optB88-vdW the cycles don't settle, but swing, and their mean is given. Such swings need the model's uniform layer, and may not be real. In rev-vdW-DF2 at 300 to 400 °C a dose converts or removes nearly all of the main solid in the one layer within reach, so with a deeper reach it might go on. Near or below the simulated amounts of Cu*, Me-amd*, C* and N*, DFT's layers rebuild the face or react, so their saturation is unsure, and a real face may go on reacting."}, {"member": "Al(CH3CH(CH2)CH3)3", "note": "None up to 923 K in rev-vdW-DF2, r²SCAN+rVV10, optB88-vdW and RPBE. Any metal from the precursor by itself grows at this compound face's rates, though it would soon cover the face, so such growth may be false. As the precursor lands, a ligand already lets go of much of its hold on the metal, so its binding includes that, and its first barriers aren't those of the whole molecule. Whether a search finds such a form is partly chance, and can make similar precursors' binding differ by over 2 eV. The precursor's carbon has no sink in the model's main runs, so any that stays shuts the face, and limits the growth by assumption. A lack of deposition by the precursor alone, or a window's upper end, is therefore no sign that it's stable. In the other limit, if its carbon can also become graphite with no barrier, which may be too easy, the precursor alone first goes on depositing at 400 °C in rev-vdW-DF2. Only bare C atoms and chains become graphite, so any other fragments can jam the face, and delay that by over 100 K. Growth counts as self-limited at 325 to 350 °C in RPBE, though it's unlimited at a lower temperature. Only thresholds tell the two apart, so it may still rise in step with the dose. In rev-vdW-DF2 at 125 and 375 to 400 °C a dose converts or removes nearly all of the main solid in the one layer within reach, so with a deeper reach it might go on. Near or below the simulated amounts of Cu*, Me-amd*, C* and N*, DFT's layers rebuild the face or react, so their saturation is unsure, and a real face may go on reacting."}, {"member": "Al(N(CH3)2)3 and then H2", "note": "None up to 923 K in rev-vdW-DF2, r²SCAN+rVV10, optB88-vdW and RPBE. Any metal from the precursor by itself grows at this compound face's rates, though it would soon cover the face, so such growth may be false. As the precursor lands, a ligand already lets go of much of its hold on the metal, so its binding includes that, and its first barriers aren't those of the whole molecule. Whether a search finds such a form is partly chance, and can make similar precursors' binding differ by over 2 eV. The precursor's carbon has no sink in the model's main runs, so any that stays shuts the face, and limits the growth by assumption. A lack of deposition by the precursor alone, or a window's upper end, is therefore no sign that it's stable. In the other limit, if its carbon can also become graphite with no barrier, which may be too easy, the precursor alone first goes on depositing at 400 °C in rev-vdW-DF2. Only bare C atoms and chains become graphite, so any other fragments can jam the face, and delay that by over 100 K. Growth counts as self-limited at 300 to 400 °C in RPBE, though it's unlimited at a lower temperature. Only thresholds tell the two apart, so it may still rise in step with the dose. In rev-vdW-DF2 at 375 to 400 °C a dose converts or removes nearly all of the main solid in the one layer within reach, so with a deeper reach it might go on. Near or below the simulated amounts of Cu*, Me-amd*, C* and N*, DFT's layers rebuild the face or react, so their saturation is unsure, and a real face may go on reacting."}, {"member": "AlCl3 and then H2", "note": "None up to 923 K in rev-vdW-DF2, r²SCAN+rVV10, optB88-vdW and RPBE. Any metal from the precursor by itself grows at this compound face's rates, though it would soon cover the face, so such growth may be false. As the precursor lands, a ligand already lets go of much of its hold on the metal, so its binding includes that, and its first barriers aren't those of the whole molecule. Whether a search finds such a form is partly chance, and can make similar precursors' binding differ by over 2 eV. The precursor's carbon has no sink in the model's main runs, so any that stays shuts the face, and limits the growth by assumption. A lack of deposition by the precursor alone, or a window's upper end, is therefore no sign that it's stable. In the other limit, if its carbon can also become graphite with no barrier, which may be too easy, the precursor alone first goes on depositing at 400 °C in rev-vdW-DF2. Only bare C atoms and chains become graphite, so any other fragments can jam the face, and delay that by over 100 K. Growth counts as self-limited at 425 °C in rev-vdW-DF2; 325 to 350 °C in RPBE, though it's unlimited at a lower temperature. Only thresholds tell the two apart, so it may still rise in step with the dose. Near or below the simulated amounts of Cu*, Me-amd*, C*, Cl* and N*, DFT's layers rebuild the face or react, so their saturation is unsure, and a real face may go on reacting."}, {"member": "AlH(CH3)2", "note": "None up to 923 K in r²SCAN+rVV10, optB88-vdW and RPBE. Perhaps lower in rev-vdW-DF2. With shared crowding, none. The cycles already deposit from 373 K in optB88-vdW (solid AlN) and 398 K in RPBE (solid AlN), and only the favouring of that solid keeps this from counting. How much of it would form wasn't calculated. At 50 °C rev-vdW-DF2 favours solid AlN after [Cu(Me-amd)]2, by 0.81 eV an atom. The model keeps such atoms on top, for another dose to remove, so a real film may be less pure, or that solid. Any metal from the precursor by itself grows at this compound face's rates, though it would soon cover the face, so such growth may be false. As the precursor lands, a ligand already lets go of much of its hold on the metal, so its binding includes that, and its first barriers aren't those of the whole molecule. Whether a search finds such a form is partly chance, and can make similar precursors' binding differ by over 2 eV. The precursor's carbon has no sink in the model's main runs, so any that stays shuts the face, and limits the growth by assumption. A lack of deposition by the precursor alone, or a window's upper end, is therefore no sign that it's stable. In the other limit, if its carbon can also become graphite with no barrier, which may be too easy, the precursor alone first goes on depositing at 400 °C in rev-vdW-DF2. Only bare C atoms and chains become graphite, so any other fragments can jam the face, and delay that by over 100 K. In rev-vdW-DF2 at 50 to 125 and 250 to 400 °C a dose converts or removes nearly all of the main solid in the one layer within reach, so with a deeper reach it might go on. Near or below the simulated amounts of Cu*, Me-amd*, C* and N*, DFT's layers rebuild the face or react, so their saturation is unsure, and a real face may go on reacting.", "rev-vdW-DF2": 323.0}, {"member": "AlH3(N(CH3)3)", "note": "None up to 923 K in rev-vdW-DF2, r²SCAN+rVV10 and optB88-vdW. Any metal from the precursor by itself grows at this compound face's rates, though it would soon cover the face, so such growth may be false. As the precursor lands, a ligand already lets go of much of its hold on the metal, so its binding includes that, and its first barriers aren't those of the whole molecule. Whether a search finds such a form is partly chance, and can make similar precursors' binding differ by over 2 eV. The precursor's carbon has no sink in the model's main runs, so any that stays shuts the face, and limits the growth by assumption. A lack of deposition by the precursor alone, or a window's upper end, is therefore no sign that it's stable. In the other limit, if its carbon can also become graphite with no barrier, which may be too easy, the precursor alone first goes on depositing at 400 °C in rev-vdW-DF2. Only bare C atoms and chains become graphite, so any other fragments can jam the face, and delay that by over 100 K. At 375 to 400 °C in RPBE the cycles don't settle, but swing, and their mean is given. Such swings need the model's uniform layer, and may not be real. In rev-vdW-DF2 at 50 to 125 and 275 to 400 °C a dose converts or removes nearly all of the main solid in the one layer within reach, so with a deeper reach it might go on. Near or below the simulated amounts of Cu*, Me-amd*, C* and N*, DFT's layers rebuild the face or react, so their saturation is unsure, and a real face may go on reacting.", "RPBE": 373.0}, {"member": "AlI3 and then H2", "note": "None up to 923 K in rev-vdW-DF2, r²SCAN+rVV10, optB88-vdW and RPBE. Any metal from the precursor by itself grows at this compound face's rates, though it would soon cover the face, so such growth may be false. As the precursor lands, a ligand already lets go of much of its hold on the metal, so its binding includes that, and its first barriers aren't those of the whole molecule. Whether a search finds such a form is partly chance, and can make similar precursors' binding differ by over 2 eV. The precursor's carbon has no sink in the model's main runs, so any that stays shuts the face, and limits the growth by assumption. A lack of deposition by the precursor alone, or a window's upper end, is therefore no sign that it's stable. In the other limit, if its carbon can also become graphite with no barrier, which may be too easy, the precursor alone first goes on depositing at 400 °C in rev-vdW-DF2. Only bare C atoms and chains become graphite, so any other fragments can jam the face, and delay that by over 100 K. Growth counts as self-limited at 325 °C in RPBE, though it's unlimited at a lower temperature. Only thresholds tell the two apart, so it may still rise in step with the dose. Up to 400 °C the film is etched as CuI in only some functionals (375 to 400 °C in RPBE), so that may be their error. At 375 °C that gas's vapour pressure is about 1e-5 Pa in rev-vdW-DF2, 1e-8 Pa in r²SCAN+rVV10, 1e-5 Pa in optB88-vdW and 1e2 Pa in RPBE. Near or below the simulated amounts of Cu*, Me-amd*, C*, I* and N*, DFT's layers rebuild the face or react, so their saturation is unsure, and a real face may go on reacting."}]}, {"quantity": "the width of the film's window of self-limited growth up to 400 °C, in K (25 for each temperature in it)", "methods_and_checks": ["Our own mean-field simulations of thermal ALD on one face of the film, every 25 °C from 50 to 650 °C, with rate constants from plane-wave DFT: rev-vdW-DF2's structures and vibrations, and each functional's single points. Doses are 10 Pa of the precursor for 2 s and 100 Pa of each co-reactant for 10 s. optB88-vdW is close kin to rev-vdW-DF2, and RPBE has no dispersion, which can give a molecule a false barrier to landing. The model has only the film's own surface and buries free carbon only where a quantity says so, so it can miss the decomposition that ends a real window. It assumes that by-products never return, so that an uphill cycle can run, that a dose of Si or B limits itself, and that just one layer of a compound film can react in a cycle, and mixes freely. It also assumes that H and a co-reactant's own species don't crowd the precursor's, though in DFT's layers they do. Many windows rest on that, so a note gives rev-vdW-DF2's value with shared crowding where it differs. Each cycle has its own list of steps, whose choice can change a carbon-bearing precursor's growth hundreds of times, and decide whether there is any. A full layer can jam, since a step's products need their whole size in it, which can give a false lack of growth. Growth can be very sensitive to those sizes: making one residue 7% smaller cut one cycle's a hundredfold, and giving fragments that differ only in H their own sizes, in place of one, moved some onsets by over 200 K, in several functionals alike. Growth counts as the film's where it's near its composition, the precursor doesn't go on depositing with its residues, and no one foreign solid stays favoured, with over one atom a nm² of its foreign elements on the face, through all the doses (in unlimited growth, the precursor's) of the last cycle, or of most of the last ones where they swing. One usually is after some dose, so a real film may be impure. Growth doesn't count as self-limited where a longer dose of the precursor, or of a co-reactant with Al or Zn, was found to raise the deposit steeply, to several layers. All four functionals put every checked deposition from a halide, a carbonyl or RuO4 too far uphill, by about half of its enthalpy's mean size, so a lack of growth, or etching, may be false even where they agree. This model missed our pass mark against published processes (70% of each outcome right, and temperatures within 50 K, better than guessing their median and 75% in order). So did an earlier version, whose cases guided its changes. It ran at its own doses, on flat faces, and is fitted to no case, but wasn't built blind to any. Growth counted, self-limited or not, at any temperature that the paper tried, unless one foreign solid stayed favoured. The figures are rev-vdW-DF2's. Its new cases are too few for a pass. Of 6 processes that grew the metal, it grew it in 3, but all of those are just old cases with one more dose. In 6 that grew an oxide or a nitride, it grew no metal, but nothing else either. For 7 precursors, its temperatures of decomposition were a mean 219 K from the published ones (42% of the absolute temperature; +162 K with its sign), or 120 K (23%; +40 K) if their carbon can become graphite, against 85 K for guessing their median. Many of the published ones are only upper bounds, and one is disputed. On the old cases, which are no test of the changes, it grew the metal in 19 of the 24 that did (RPBE in 4, and rev-vdW-DF2 in 2 if every adsorbate crowds every other), and wrongly in 3 of the 11 that didn't. It was off by 78 K (16%; +58 K) in 18 lowest reported temperatures of growth, against 47 K for guessing, and by 267 K (50%; +255 K) in 8 of decomposition, or 126 K (24%; +37 K) with graphite, against 86 K. Temperatures outside 50 to 650 °C count as those ends, and without graphite 9 of the 15 precursors didn't decompose below 650 °C. Most of the processes that grew the metal burn the ligands of Ru, Rh or Ir, and none confirms the model's growth from a chloride, or of a silicide or an aluminide. The model also missed our pass mark on published processes for Co, Cu, Ni, Pt, W and four nitrides, with no silicide or aluminide among them. They were listed beforehand, but the model was then changed after runs on closely related cycles, and a few weren't calculated. In rev-vdW-DF2 it grew the metal in 13 of 15 that did (7 if every adsorbate crowds every other, and 4 in RPBE), though two of those were only a Cu precursor's own decomposition. The count stayed at 13 until more of nitrogen's steps were added, which made it 14, but that came after these results had been seen, so the gain is no test. It grew the metal in just 2 of 12 more that had been set aside as poorer tests. It grew a conducting nitride in 2 of 10 that did, and only from 450 °C. Of 28 that gave an oxide, another nitride or nothing, it wrongly grew the conductor in 11 (4 with that crowding), and nothing in 14. With O₂ or O₃ as the only co-reactant, all 12 processes of Co, Cu, Ni and W really gave oxides, but it gave the metal in 7. It was off by a mean 122 K (23% of the absolute temperature; +89 K with its sign) in 11 lowest reported temperatures of growth, most of all on the nitrides, against 79 K for guessing their median. In 11 temperatures of decomposition, many only bounds and none on Cu or Ni, it was off by 264 K (51%; +264 K), or 135 K (26%; +84 K) with graphite, against 66 K. Those figures count as 650 °C the 2 that didn't grow below that, and the 7 that didn't decompose (1 with graphite)."], "members": [{"member": "Al(C2H5)3", "note": "Any metal from the precursor by itself grows at this compound face's rates, though it would soon cover the face, so such growth may be false. As the precursor lands, a ligand already lets go of much of its hold on the metal, so its binding includes that, and its first barriers aren't those of the whole molecule. Whether a search finds such a form is partly chance, and can make similar precursors' binding differ by over 2 eV. The precursor's carbon has no sink in the model's main runs, so any that stays shuts the face, and limits the growth by assumption. A lack of deposition by the precursor alone, or a window's upper end, is therefore no sign that it's stable. In the other limit, if its carbon can also become graphite with no barrier, which may be too easy, the precursor alone first goes on depositing at 400 °C in rev-vdW-DF2. Only bare C atoms and chains become graphite, so any other fragments can jam the face, and delay that by over 100 K. Growth counts as self-limited at 300 °C in RPBE, though it's unlimited at a lower temperature. Only thresholds tell the two apart, so it may still rise in step with the dose. At 100 °C in rev-vdW-DF2, where no growth is given, Cu starts to deposit within 200 more cycles, though perhaps not as the pure film. A functional was run so long at one temperature at most, so growth may start late at others too. At 375 °C in rev-vdW-DF2 the cycles don't settle, but swing, and their mean is given. Such swings need the model's uniform layer, and may not be real. In rev-vdW-DF2 at 375 to 400 °C a dose converts or removes nearly all of the main solid in the one layer within reach, so with a deeper reach it might go on. Near or below the simulated amounts of Cu*, Me-amd*, C* and N*, DFT's layers rebuild the face or react, so their saturation is unsure, and a real face may go on reacting.", "rev-vdW-DF2": 0.0, "r²SCAN+rVV10": 0.0, "optB88-vdW": 0.0, "RPBE": 0.0}, {"member": "Al(CH3)2Cl and then H2", "note": "Any metal from the precursor by itself grows at this compound face's rates, though it would soon cover the face, so such growth may be false. As the precursor lands, a ligand already lets go of much of its hold on the metal, so its binding includes that, and its first barriers aren't those of the whole molecule. Whether a search finds such a form is partly chance, and can make similar precursors' binding differ by over 2 eV. The precursor's carbon has no sink in the model's main runs, so any that stays shuts the face, and limits the growth by assumption. A lack of deposition by the precursor alone, or a window's upper end, is therefore no sign that it's stable. In the other limit, if its carbon can also become graphite with no barrier, which may be too easy, the precursor alone first goes on depositing at 400 °C in rev-vdW-DF2. Only bare C atoms and chains become graphite, so any other fragments can jam the face, and delay that by over 100 K. Growth counts as self-limited at 275 to 325 °C in optB88-vdW; 300 to 350 °C in RPBE, though it's unlimited at a lower temperature. Only thresholds tell the two apart, so it may still rise in step with the dose. At 275 °C in rev-vdW-DF2; 275 to 350 °C in r²SCAN+rVV10; 275 to 300 °C in optB88-vdW; 150 °C in RPBE the cycles don't settle, but swing, and their mean is given. Such swings need the model's uniform layer, and may not be real. In rev-vdW-DF2 at 325 to 400 °C a dose converts or removes nearly all of the main solid in the one layer within reach, so with a deeper reach it might go on. Near or below the simulated amounts of Cu*, Me-amd*, C*, Cl* and N*, DFT's layers rebuild the face or react, so their saturation is unsure, and a real face may go on reacting.", "rev-vdW-DF2": 0.0, "r²SCAN+rVV10": 0.0, "optB88-vdW": 0.0, "RPBE": 0.0}, {"member": "Al(CH3)3", "note": "Any metal from the precursor by itself grows at this compound face's rates, though it would soon cover the face, so such growth may be false. As the precursor lands, a ligand already lets go of much of its hold on the metal, so its binding includes that, and its first barriers aren't those of the whole molecule. Whether a search finds such a form is partly chance, and can make similar precursors' binding differ by over 2 eV. The precursor's carbon has no sink in the model's main runs, so any that stays shuts the face, and limits the growth by assumption. A lack of deposition by the precursor alone, or a window's upper end, is therefore no sign that it's stable. In the other limit, if its carbon can also become graphite with no barrier, which may be too easy, the precursor alone first goes on depositing at 400 °C in rev-vdW-DF2. Only bare C atoms and chains become graphite, so any other fragments can jam the face, and delay that by over 100 K. Growth counts as self-limited at 300 °C in RPBE, though it's unlimited at a lower temperature. Only thresholds tell the two apart, so it may still rise in step with the dose. At 100 °C in rev-vdW-DF2, where no growth is given, Cu starts to deposit within 200 more cycles, though perhaps not as the pure film. A functional was run so long at one temperature at most, so growth may start late at others too. At 325 °C in rev-vdW-DF2; 250 °C in optB88-vdW the cycles don't settle, but swing, and their mean is given. Such swings need the model's uniform layer, and may not be real. In rev-vdW-DF2 at 300 to 350 and 400 °C a dose converts or removes nearly all of the main solid in the one layer within reach, so with a deeper reach it might go on. Near or below the simulated amounts of Cu*, Me-amd*, C* and N*, DFT's layers rebuild the face or react, so their saturation is unsure, and a real face may go on reacting.", "rev-vdW-DF2": 0.0, "r²SCAN+rVV10": 0.0, "optB88-vdW": 0.0, "RPBE": 0.0}, {"member": "Al(CH3)3 and then H2", "note": "Any metal from the precursor by itself grows at this compound face's rates, though it would soon cover the face, so such growth may be false. As the precursor lands, a ligand already lets go of much of its hold on the metal, so its binding includes that, and its first barriers aren't those of the whole molecule. Whether a search finds such a form is partly chance, and can make similar precursors' binding differ by over 2 eV. The precursor's carbon has no sink in the model's main runs, so any that stays shuts the face, and limits the growth by assumption. A lack of deposition by the precursor alone, or a window's upper end, is therefore no sign that it's stable. In the other limit, if its carbon can also become graphite with no barrier, which may be too easy, the precursor alone first goes on depositing at 400 °C in rev-vdW-DF2. Only bare C atoms and chains become graphite, so any other fragments can jam the face, and delay that by over 100 K. Growth counts as self-limited at 250 to 275 and 325 °C in optB88-vdW; 300 to 350 °C in RPBE, though it's unlimited at a lower temperature. Only thresholds tell the two apart, so it may still rise in step with the dose. At 100 °C in RPBE, where no growth is given, Cu starts to deposit within 200 more cycles, though perhaps not as the pure film. A functional was run so long at one temperature at most, so growth may start late at others too. At 200 and 275 to 350 °C in r²SCAN+rVV10; 300 °C in optB88-vdW the cycles don't settle, but swing, and their mean is given. Such swings need the model's uniform layer, and may not be real. In rev-vdW-DF2 at 300 to 400 °C a dose converts or removes nearly all of the main solid in the one layer within reach, so with a deeper reach it might go on. Near or below the simulated amounts of Cu*, Me-amd*, C* and N*, DFT's layers rebuild the face or react, so their saturation is unsure, and a real face may go on reacting.", "rev-vdW-DF2": 0.0, "r²SCAN+rVV10": 0.0, "optB88-vdW": 0.0, "RPBE": 0.0}, {"member": "Al(CH3CH(CH2)CH3)3", "note": "Any metal from the precursor by itself grows at this compound face's rates, though it would soon cover the face, so such growth may be false. As the precursor lands, a ligand already lets go of much of its hold on the metal, so its binding includes that, and its first barriers aren't those of the whole molecule. Whether a search finds such a form is partly chance, and can make similar precursors' binding differ by over 2 eV. The precursor's carbon has no sink in the model's main runs, so any that stays shuts the face, and limits the growth by assumption. A lack of deposition by the precursor alone, or a window's upper end, is therefore no sign that it's stable. In the other limit, if its carbon can also become graphite with no barrier, which may be too easy, the precursor alone first goes on depositing at 400 °C in rev-vdW-DF2. Only bare C atoms and chains become graphite, so any other fragments can jam the face, and delay that by over 100 K. Growth counts as self-limited at 325 to 350 °C in RPBE, though it's unlimited at a lower temperature. Only thresholds tell the two apart, so it may still rise in step with the dose. In rev-vdW-DF2 at 125 and 375 to 400 °C a dose converts or removes nearly all of the main solid in the one layer within reach, so with a deeper reach it might go on. Near or below the simulated amounts of Cu*, Me-amd*, C* and N*, DFT's layers rebuild the face or react, so their saturation is unsure, and a real face may go on reacting.", "rev-vdW-DF2": 0.0, "r²SCAN+rVV10": 0.0, "optB88-vdW": 0.0, "RPBE": 0.0}, {"member": "Al(N(CH3)2)3 and then H2", "note": "Any metal from the precursor by itself grows at this compound face's rates, though it would soon cover the face, so such growth may be false. As the precursor lands, a ligand already lets go of much of its hold on the metal, so its binding includes that, and its first barriers aren't those of the whole molecule. Whether a search finds such a form is partly chance, and can make similar precursors' binding differ by over 2 eV. The precursor's carbon has no sink in the model's main runs, so any that stays shuts the face, and limits the growth by assumption. A lack of deposition by the precursor alone, or a window's upper end, is therefore no sign that it's stable. In the other limit, if its carbon can also become graphite with no barrier, which may be too easy, the precursor alone first goes on depositing at 400 °C in rev-vdW-DF2. Only bare C atoms and chains become graphite, so any other fragments can jam the face, and delay that by over 100 K. Growth counts as self-limited at 300 to 400 °C in RPBE, though it's unlimited at a lower temperature. Only thresholds tell the two apart, so it may still rise in step with the dose. In rev-vdW-DF2 at 375 to 400 °C a dose converts or removes nearly all of the main solid in the one layer within reach, so with a deeper reach it might go on. Near or below the simulated amounts of Cu*, Me-amd*, C* and N*, DFT's layers rebuild the face or react, so their saturation is unsure, and a real face may go on reacting.", "rev-vdW-DF2": 0.0, "r²SCAN+rVV10": 0.0, "optB88-vdW": 0.0, "RPBE": 0.0}, {"member": "AlCl3 and then H2", "note": "Any metal from the precursor by itself grows at this compound face's rates, though it would soon cover the face, so such growth may be false. As the precursor lands, a ligand already lets go of much of its hold on the metal, so its binding includes that, and its first barriers aren't those of the whole molecule. Whether a search finds such a form is partly chance, and can make similar precursors' binding differ by over 2 eV. The precursor's carbon has no sink in the model's main runs, so any that stays shuts the face, and limits the growth by assumption. A lack of deposition by the precursor alone, or a window's upper end, is therefore no sign that it's stable. In the other limit, if its carbon can also become graphite with no barrier, which may be too easy, the precursor alone first goes on depositing at 400 °C in rev-vdW-DF2. Only bare C atoms and chains become graphite, so any other fragments can jam the face, and delay that by over 100 K. Growth counts as self-limited at 425 °C in rev-vdW-DF2; 325 to 350 °C in RPBE, though it's unlimited at a lower temperature. Only thresholds tell the two apart, so it may still rise in step with the dose. Near or below the simulated amounts of Cu*, Me-amd*, C*, Cl* and N*, DFT's layers rebuild the face or react, so their saturation is unsure, and a real face may go on reacting.", "rev-vdW-DF2": 0.0, "r²SCAN+rVV10": 0.0, "optB88-vdW": 0.0, "RPBE": 0.0}, {"member": "AlH(CH3)2", "note": "Any metal from the precursor by itself grows at this compound face's rates, though it would soon cover the face, so such growth may be false. As the precursor lands, a ligand already lets go of much of its hold on the metal, so its binding includes that, and its first barriers aren't those of the whole molecule. Whether a search finds such a form is partly chance, and can make similar precursors' binding differ by over 2 eV. The precursor's carbon has no sink in the model's main runs, so any that stays shuts the face, and limits the growth by assumption. A lack of deposition by the precursor alone, or a window's upper end, is therefore no sign that it's stable. In the other limit, if its carbon can also become graphite with no barrier, which may be too easy, the precursor alone first goes on depositing at 400 °C in rev-vdW-DF2. Only bare C atoms and chains become graphite, so any other fragments can jam the face, and delay that by over 100 K. In rev-vdW-DF2 at 50 to 125 and 250 to 400 °C a dose converts or removes nearly all of the main solid in the one layer within reach, so with a deeper reach it might go on. Near or below the simulated amounts of Cu*, Me-amd*, C* and N*, DFT's layers rebuild the face or react, so their saturation is unsure, and a real face may go on reacting.", "rev-vdW-DF2": 0.0, "r²SCAN+rVV10": 0.0, "optB88-vdW": 0.0, "RPBE": 0.0}, {"member": "AlH3(N(CH3)3)", "note": "Any metal from the precursor by itself grows at this compound face's rates, though it would soon cover the face, so such growth may be false. As the precursor lands, a ligand already lets go of much of its hold on the metal, so its binding includes that, and its first barriers aren't those of the whole molecule. Whether a search finds such a form is partly chance, and can make similar precursors' binding differ by over 2 eV. The precursor's carbon has no sink in the model's main runs, so any that stays shuts the face, and limits the growth by assumption. A lack of deposition by the precursor alone, or a window's upper end, is therefore no sign that it's stable. In the other limit, if its carbon can also become graphite with no barrier, which may be too easy, the precursor alone first goes on depositing at 400 °C in rev-vdW-DF2. Only bare C atoms and chains become graphite, so any other fragments can jam the face, and delay that by over 100 K. At 375 to 400 °C in RPBE the cycles don't settle, but swing, and their mean is given. Such swings need the model's uniform layer, and may not be real. In rev-vdW-DF2 at 50 to 125 and 275 to 400 °C a dose converts or removes nearly all of the main solid in the one layer within reach, so with a deeper reach it might go on. Near or below the simulated amounts of Cu*, Me-amd*, C* and N*, DFT's layers rebuild the face or react, so their saturation is unsure, and a real face may go on reacting.", "rev-vdW-DF2": 0.0, "r²SCAN+rVV10": 0.0, "optB88-vdW": 0.0, "RPBE": 0.0}, {"member": "AlI3 and then H2", "note": "Any metal from the precursor by itself grows at this compound face's rates, though it would soon cover the face, so such growth may be false. As the precursor lands, a ligand already lets go of much of its hold on the metal, so its binding includes that, and its first barriers aren't those of the whole molecule. Whether a search finds such a form is partly chance, and can make similar precursors' binding differ by over 2 eV. The precursor's carbon has no sink in the model's main runs, so any that stays shuts the face, and limits the growth by assumption. A lack of deposition by the precursor alone, or a window's upper end, is therefore no sign that it's stable. In the other limit, if its carbon can also become graphite with no barrier, which may be too easy, the precursor alone first goes on depositing at 400 °C in rev-vdW-DF2. Only bare C atoms and chains become graphite, so any other fragments can jam the face, and delay that by over 100 K. Growth counts as self-limited at 325 °C in RPBE, though it's unlimited at a lower temperature. Only thresholds tell the two apart, so it may still rise in step with the dose. Up to 400 °C the film is etched as CuI in only some functionals (375 to 400 °C in RPBE), so that may be their error. At 375 °C that gas's vapour pressure is about 1e-5 Pa in rev-vdW-DF2, 1e-8 Pa in r²SCAN+rVV10, 1e-5 Pa in optB88-vdW and 1e2 Pa in RPBE. Near or below the simulated amounts of Cu*, Me-amd*, C*, I* and N*, DFT's layers rebuild the face or react, so their saturation is unsure, and a real face may go on reacting.", "rev-vdW-DF2": 0.0, "r²SCAN+rVV10": 0.0, "optB88-vdW": 0.0, "RPBE": 0.0}], "agreement": {"margin": 25.0, "all methods but RPBE": {"on_each_member's_sign": {"agree": 0, "disagree": 0, "too_close_to_tell": 10}, "on_each_pair's_order": {"agree": 0, "disagree": 0, "too_close_to_tell": 45}}, "all methods": {"on_each_member's_sign": {"agree": 0, "disagree": 0, "too_close_to_tell": 10}, "on_each_pair's_order": {"agree": 0, "disagree": 0, "too_close_to_tell": 45}}, "r²SCAN+rVV10 against rev-vdW-DF2": {"on_each_member's_sign": {"agree": 0, "disagree": 0, "too_close_to_tell": 10}, "on_each_pair's_order": {"agree": 0, "disagree": 0, "too_close_to_tell": 45}, "mean_difference": 0.0, "mean_absolute_difference_as_percent_of_the_mean_size": null, "mean_absolute_difference_in_changes_between_members_as_percent_of_their_mean_size": null}, "optB88-vdW against rev-vdW-DF2": {"on_each_member's_sign": {"agree": 0, "disagree": 0, "too_close_to_tell": 10}, "on_each_pair's_order": {"agree": 0, "disagree": 0, "too_close_to_tell": 45}, "mean_difference": 0.0, "mean_absolute_difference_as_percent_of_the_mean_size": null, "mean_absolute_difference_in_changes_between_members_as_percent_of_their_mean_size": null}, "RPBE against rev-vdW-DF2": {"on_each_member's_sign": {"agree": 0, "disagree": 0, "too_close_to_tell": 10}, "on_each_pair's_order": {"agree": 0, "disagree": 0, "too_close_to_tell": 45}, "mean_difference": 0.0, "mean_absolute_difference_as_percent_of_the_mean_size": null, "mean_absolute_difference_in_changes_between_members_as_percent_of_their_mean_size": null}}}]}